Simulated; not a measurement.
{"formula": "La2Sc2Ge2N", "space_group": "I4/mmm", "property": "magnetic ground state among collinear orders", "method": {"name": "r²SCAN", "program": "dft", "known_error": "On metals with no moment on V to Ni or in an f shell in our tests, it told rightly whether a magnet has a net moment or is an antiferromagnet in 4 of 7, gave moments to 7 of 18 that have no magnetic order, and made weak magnets' moments several times too large. Its competing phases and elements may have used any of our builds. Put on one zero, their energies agreed within 0.13 meV per atom in nine of ten, but about one magnetic run in fifty ended in another state."}, "notes": ["The moments are spins alone, and a site's is that within a sphere whose radius is about 0.4 of its atom's shortest bond."], "caution": "Some of these results are doubtful; see the notes after them.", "structure": {"cell": {"a": 4.388, "c": 16.104}, "sites": [["La", "4e", 0, 0, 0.1681], ["Sc", "4c", 0, 0.5, 0], ["Ge", "4e", 0, 0, 0.3767], ["N", "2a", 0, 0, 0]], "relaxed_in": "r²SCAN", "starting_structure": "a guess, made by putting other elements into another crystal's structure, and relaxing or resizing it with learned potentials"}, "values": {"magnetic_order": "antiferromagnetic", "kind_of_order_is_decided_in_this_method": false, "net_moment_μB_per_formula_unit": 0.0, "site_moments_μB": {"La": [0.1, -0.1], "Ge": [0.01, -0.01]}, "list_of_orders": [{"order": "the ground state's order (spins opposed in all of the La–La pairs at 5.42 Å)", "energy_meV_per_magnetic_atom": -1.0}, {"order": "parallel spins", "energy_meV_per_magnetic_atom": 0}]}, "ground_state": {"method": "r²SCAN", "program": "dft", "energy_above_hull_meV_per_atom": 0}, "notes_on_the_results": {"notes": ["By their coarse meshes of k-points, the list's energies can be several meV off.", "The magnetic order is undecided, since the lowest states are too close to rank with confidence. One of them has a net moment of 0.9 μB per formula unit, and the values are for another. Spins are parallel out to 4.39 Å, and opposed in all of the La–La pairs at 5.42 Å and in none at 6.21 Å. The pairs that N bridges at over 140° are La–N–La at 5.42 Å (180°), all opposed. Each spin is spread over several atoms or lies between them. The spin density's absolute value adds up to 0.99 μB per formula unit, and the moments within atomic spheres, without their signs, to 0.23. The state that counts as parallel spins has a net moment of 0.93 μB per formula unit. DFT often gives a metal weak moments that the real one lacks, so this one's may not be real.", "This is the lowest state found from ten collinear starts. The list's distances and energies, per La, are from rougher runs with fewer k-points, on the structure relaxed from parallel spins. With the full k-points, and relaxed only where that promised a gain, this state lies 1.7 meV per La below parallel spins. Relaxing this order promised next to no gain, so its structure is the one to which the parallel start relaxed. Most of the moment lies outside the spheres of the atoms that count as magnetic, so these energies aren't couplings between those atoms' spins. The list leaves out the starts that lost their opposed spins, or that were compared only on other k-points. On the structure relaxed from parallel spins, this order lies 1.7 meV per La below them with the full k-points, and 1.5 below them with a finer mesh."]}}